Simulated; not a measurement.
{"material": "C2/m Ga₂O₃(100) on P2₁/c Ca₃WO₆(001)", "family": "junctions of semiconductors and insulators", "design": {"substrate": "Ca3WO6", "film": "Ga2O3", "fit": 1}, "method": "One abrupt interface between two stoichiometric slabs in vacuum, at 0 K, with the film strained to the substrate. Indices are on the axes of each space group's standard setting. Each crystal was relaxed beforehand in r²SCAN+rVV10 in VASP. The learned potential PET-MAD ranked its faces and endings, and with D3 chose the arrangement, and but for magnetic metals and some other magnets set the film's thinning and inner displacements and each slab's far face, which DFT holds as they are. r²SCAN+rVV10 in our DFT code (PAW, 480 eV, dipole correction) relaxed up to 6 Å on each side of the interface, and the same atoms of each slab alone, for up to three pairs of endings. The values are those of the pair with the highest work of separation less the cost of its two cuts, which is the potential's less what the bare slabs gain in DFT. Band edges are those of the unstrained bulk crystals in HSE06, plus any spin–orbit shift from r²SCAN in VASP, lined up by the atoms' potentials in each slab's middle, and followed to the interface along any field there.", "check_against_measurements": {"summary": "The valence offsets were compared with published measurements on 103 pairs, whatever face was measured, and the conduction offsets on 40, many of them derived from measured gaps. They were 0.91 and 0.93 eV off (root mean square). Half of the valence offsets were within 0.38 eV, but 19 missed by over 1 eV, and the worst by 3.9 eV. Sorted afterwards, those with a face that is said to be made neutral by a partly filled plane, or with a warning of a field, did no better than predicting no change, and those with a gap of over 6 eV were about 1.2 eV off. The work and the dipole are unchecked. About a fifth of the library was added after this comparison: most of its magnets, ordered alloys and semimetals, every crystal of over 24 atoms, and those with Pr, Nd or a noble gas.", "properties": {"valence offset": {"bar": "missed, with a mean error in a change of 0.92 eV, against a bar of 0.35 and 1.76 for predicting no change", "least_change_taken_as_resolved": "0.95 eV"}, "conduction offset": {"bar": "missed, with a mean error in a change of 0.70 eV, against a bar of 0.35 and 1.42 for predicting no change", "least_change_taken_as_resolved": "0.95 eV"}}}, "known_limit": "Our DFT code often warns that a k-mesh, which is shifted off Γ, lacks the crystal's symmetry. For 107 bulk crystals with that warning, the HSE06 gaps were within 0.1 eV of VASP's. Its effect on the slabs is untested.", "warnings": ["Nothing tests how far the two crystals would react in time, or whether this interface could be grown. Other faces, endings or oxygen contents can give very different values."], "substrate": {"formula": "Ca3WO6", "space_group": "P2_1/c", "lattice_lengths_A": [5.518, 5.811, 9.664], "face": "(001)", "cells_in_the_ending": 1, "outer_planes_before_relaxing": "Ca₂O, O at 0.4 Å, O₂ at 1.7 Å, CaW at 2.2 Å", "on_the_relaxed_bare_face": "each element's outermost atom lies at a depth of 0.0 Å for O, 0.3 Å for Ca and 2.1 Å for W", "hse06_gap_eV": 4.62, "r2scan_rvv10_gap_without_spin_orbit_coupling_eV": 3.63, "spin_orbit_coupling_included": true, "bare_ionisation_energy_eV": 6.13, "bare_electron_affinity_eV": 1.51}, "film": {"formula": "Ga2O3", "space_group": "C2/m", "lattice_lengths_A": [12.235, 3.04, 5.807], "face": "(100)", "cells_in_the_ending": 1, "outer_planes_before_relaxing": "GaO₂, Ga at 1.0 Å, O₂ at 2.1 Å", "on_the_relaxed_bare_face": "each element's outermost atom lies at a depth of 0.0 Å for O and 0.3 Å for Ga", "note": "The lattice lengths are the unstrained crystal's, and the bare levels the strained film's.", "hse06_gap_eV": 4.17, "r2scan_rvv10_gap_without_spin_orbit_coupling_eV": 2.97, "spin_orbit_coupling_included": true, "bare_ionisation_energy_eV": 8.33, "bare_electron_affinity_eV": 4.17}, "fit": "2 cells of Ga₂O₃(100) on 1 of Ca₃WO₆(001), with [001] along [100], in 32.1 Å² and 130 atoms; the film is strained by −4.4% and −5.0% in the plane and +5.8% along its normal", "values": {"valence_offset_eV": -0.51, "conduction_offset_eV": -0.96, "work_of_separation_J_per_m2": 1.44, "shortest_distance_across_A": 1.89, "interface_dipole_eV": 1.7, "alignment": "staggered (type II), with the lower conduction edge in Ga₂O₃ and the higher valence edge in Ca₃WO₆"}, "standard_errors": {}, "definitions": {"valence_offset_eV": "The film's valence edge less the substrate's.", "conduction_offset_eV": "The film's conduction edge less the substrate's.", "work_of_separation_J_per_m2": "The energy to part the interface into two relaxed slabs, with the film still strained.", "shortest_distance_across_A": "The shortest distance between an atom of the substrate and one of the film.", "interface_dipole_eV": "How far joining raises the film's levels against the substrate's, from where a common vacuum level puts them."}, "search": ["the learned potential PET-MAD, with D3's dispersion, relaxed 64 placings of 2 pairs of endings, and has a work of separation of 1.49 J/m² for this one", "Ca₃WO₆ ends, before relaxing and in one cell of its face, in Ca₂O, O at 0.4 Å, O₂ at 1.7 Å, CaW at 2.2 Å", "Ga₂O₃ ends, before relaxing and in one cell of its face, in GaO₂, Ga at 1.0 Å, O₂ at 2.1 Å"], "other_endings": ["in the same DFT with Ca₃WO₆ ending in O₂, CaW at 0.6 Å, O₂ at 1.1 Å, Ca₂O at 2.5 Å, which ranks 0.09 J/m² behind: valence offset +0.11 eV, conduction offset −0.34 eV, dipole +1.45 eV and work of separation 1.35 J/m², with a bare ionisation energy of 6.99 eV for Ca₃WO₆ and Ga–O nearest across (its joined cell's furthest atom, of O, moved 0.45 Å)"], "bonding": "shortest distance across 1.89 Å (Ga–O, the film's atom first); contacts within 1.17 times their covalent radii and 0.7 Å of both atoms' shortest: Ga–O 3.1 per nm² at 1.89 Å, O–Ca 6.2 per nm² at 2.43–2.44 Å, Ga–Ca 3.1 per nm² at 3.12 Å", "structure": {"cell_A": [[5.518, 0.0, 0.0], [0.0, 5.811, 0.0], [0.0, 0.0, 57.6]], "symbols": "O O Ca W O O O Ca Ca O O O Ca W O O O Ca Ca O O O Ca W O O O Ca Ca O O O Ca W O O O Ca Ca O O O Ca W O O O Ca Ca O O O Ga Ga O O Ga Ga O O O O Ga Ga O O Ga Ga O O O O Ga Ga O O Ga Ga O O O O Ga Ga O O Ga Ga O O O O Ga Ga O O Ga Ga O O O O Ga Ga O O Ga Ga O O O O Ga Ga O O Ga Ga O O O O Ga Ga O O Ga Ga O O", "substrate_atoms": 50, "positions_from_the_learned_potential_A": [[0.95, 4.42, 6.78], [1.64, 1.13, 7.31], [2.79, 3.07, 7.35], [0.29, 5.8, 7.75], [4.19, 4.71, 8.06], [4.6, 1.49, 7.95], [0.9, 5.41, 9.42], [3.06, 0.41, 9.41], [5.45, 3.16, 9.47], [2.24, 2.67, 9.66], [3.8, 4.5, 10.95], [4.4, 1.84, 11.03], [0.09, 5.79, 11.54], [2.84, 2.92, 11.47], [1.28, 3.92, 11.89], [1.94, 1.3, 12.05], [3.49, 3.22, 13.28], [0.18, 2.56, 13.43], [2.75, 5.46, 13.52], [4.96, 0.31, 13.67], [0.99, 4.21, 14.9], [1.65, 1.02, 15.06], [2.83, 2.91, 15.47], [0.07, 0.0, 15.47], [4.02, 4.8, 15.87], [4.67, 1.6, 16.03], [0.7, 5.5, 17.26], [2.91, 0.35, 17.41], [5.49, 3.25, 17.51], [2.18, 2.59, 17.66], [3.73, 4.51, 18.88], [4.38, 1.89, 19.05], [0.05, 0.0, 19.45], [2.81, 2.91, 19.45], [1.24, 3.92, 19.86], [1.89, 1.3, 20.02], [3.43, 3.21, 21.24], [0.13, 2.55, 21.4], [2.71, 5.47, 21.45], [4.91, 0.31, 21.65], [0.97, 4.22, 22.76], [1.62, 1.05, 22.99], [2.75, 2.96, 23.49], [0.09, 5.81, 23.45], [4.06, 4.75, 23.94], [4.64, 1.58, 24.05], [0.82, 5.41, 25.11], [2.9, 0.46, 25.23], [5.46, 3.32, 25.43], [2.04, 2.52, 25.62], [1.98, 2.46, 50.82], [4.46, 2.46, 50.8], [3.22, 3.91, 50.54], [0.47, 2.46, 49.77], [0.47, 3.91, 48.65], [3.19, 3.91, 48.62], [3.22, 2.46, 47.54], [0.39, 1.01, 46.66], [4.71, 2.46, 46.54], [1.74, 2.46, 46.46], [0.62, 3.92, 44.57], [3.19, 0.99, 44.45], [1.98, 2.45, 44.4], [4.68, 3.91, 43.43], [4.69, 2.46, 42.33], [1.84, 2.45, 42.42], [1.85, 3.9, 41.32], [4.55, 2.46, 40.35], [3.34, 3.92, 40.3], [0.39, 3.9, 40.18], [4.75, 2.47, 38.29], [1.8, 2.44, 38.17], [0.6, 3.9, 38.11], [3.3, 2.46, 37.15], [3.31, 3.91, 36.04], [0.45, 3.9, 36.14], [0.46, 2.45, 35.04], [3.16, 1.01, 34.07], [1.96, 2.47, 34.02], [4.53, 2.44, 33.9], [3.41, 3.9, 32.0], [0.47, 1.0, 31.9], [4.77, 2.45, 31.86], [1.95, 3.86, 30.89], [1.99, 2.46, 29.72], [4.67, 2.43, 29.85], [4.66, 3.9, 28.8], [2.0, 2.46, 27.52], [0.62, 3.9, 27.67], [3.24, 3.98, 27.62], [1.98, 5.37, 50.82], [4.46, 5.36, 50.8], [3.22, 1.01, 50.54], [0.47, 5.37, 49.77], [0.47, 1.01, 48.65], [3.19, 1.01, 48.62], [3.22, 5.37, 47.54], [0.39, 3.91, 46.66], [4.71, 5.37, 46.54], [1.74, 5.36, 46.46], [0.62, 1.01, 44.57], [3.19, 3.9, 44.45], [1.98, 5.35, 44.4], [4.68, 1.01, 43.43], [4.69, 5.36, 42.33], [1.84, 5.36, 42.42], [1.85, 1.0, 41.32], [4.55, 5.37, 40.35], [3.34, 1.01, 40.3], [0.39, 0.99, 40.18], [4.75, 5.37, 38.29], [1.8, 5.35, 38.17], [0.6, 0.99, 38.11], [3.3, 5.36, 37.15], [3.31, 1.01, 36.04], [0.45, 1.0, 36.14], [0.46, 5.36, 35.04], [3.16, 3.92, 34.07], [1.96, 5.37, 34.02], [4.53, 5.35, 33.9], [3.41, 1.0, 32.0], [0.46, 3.89, 31.9], [4.78, 5.36, 31.85], [1.96, 1.05, 30.87], [1.98, 5.35, 29.85], [4.7, 5.37, 29.86], [4.7, 0.99, 28.73], [1.88, 5.34, 28.0], [0.69, 0.99, 27.69], [3.25, 0.91, 27.58]], "relaxed_positions_A": [[0.95, 4.42, 6.78], [1.64, 1.13, 7.31], [2.79, 3.07, 7.35], [0.29, 5.8, 7.75], [4.19, 4.71, 8.06], [4.6, 1.49, 7.95], [0.9, 5.41, 9.42], [3.06, 0.41, 9.41], [5.45, 3.16, 9.47], [2.24, 2.67, 9.66], [3.8, 4.5, 10.95], [4.4, 1.84, 11.03], [0.09, 5.79, 11.54], [2.84, 2.92, 11.47], [1.28, 3.92, 11.89], [1.94, 1.3, 12.05], [3.49, 3.22, 13.28], [0.18, 2.56, 13.43], [2.75, 5.46, 13.52], [4.96, 0.31, 13.67], [0.99, 4.21, 14.9], [1.65, 1.02, 15.06], [2.83, 2.91, 15.47], [0.07, 0.0, 15.47], [4.02, 4.8, 15.87], [4.67, 1.6, 16.03], [0.7, 5.5, 17.26], [2.91, 0.35, 17.41], [5.49, 3.25, 17.51], [2.18, 2.59, 17.66], [3.73, 4.51, 18.88], [4.38, 1.89, 19.05], [0.05, 0.0, 19.45], [2.81, 2.91, 19.45], [1.24, 3.92, 19.86], [1.89, 1.3, 20.02], [3.43, 3.22, 21.25], [0.13, 2.55, 21.38], [2.71, 5.47, 21.44], [4.91, 0.31, 21.66], [0.97, 4.21, 22.77], [1.64, 1.03, 23.0], [2.76, 2.96, 23.48], [0.1, 5.81, 23.44], [4.06, 4.75, 23.95], [4.64, 1.58, 24.06], [0.83, 5.41, 25.12], [2.9, 0.45, 25.21], [5.46, 3.32, 25.41], [2.03, 2.52, 25.62], [1.98, 2.45, 50.82], [4.46, 2.45, 50.8], [3.22, 3.91, 50.54], [0.47, 2.46, 49.77], [0.48, 3.91, 48.65], [3.19, 3.91, 48.62], [3.22, 2.45, 47.55], [0.39, 1.0, 46.66], [4.72, 2.46, 46.55], [1.75, 2.45, 46.46], [0.62, 3.91, 44.57], [3.19, 0.99, 44.45], [1.99, 2.44, 44.4], [4.68, 3.91, 43.43], [4.69, 2.45, 42.33], [1.84, 2.45, 42.42], [1.85, 3.9, 41.32], [4.55, 2.46, 40.35], [3.34, 3.91, 40.3], [0.39, 3.89, 40.18], [4.75, 2.46, 38.29], [1.81, 2.44, 38.17], [0.6, 3.89, 38.11], [3.3, 2.45, 37.15], [3.31, 3.91, 36.04], [0.45, 3.9, 36.14], [0.46, 2.45, 35.04], [3.16, 1.01, 34.07], [1.96, 2.46, 34.02], [4.53, 2.44, 33.9], [3.41, 3.9, 32.01], [0.46, 1.0, 31.9], [4.76, 2.44, 31.85], [1.94, 3.85, 30.88], [1.97, 2.45, 29.72], [4.66, 2.43, 29.86], [4.65, 3.9, 28.8], [2.0, 2.45, 27.5], [0.61, 3.9, 27.67], [3.22, 3.98, 27.64], [1.98, 5.36, 50.82], [4.46, 5.36, 50.8], [3.22, 1.0, 50.54], [0.47, 5.36, 49.77], [0.48, 1.0, 48.65], [3.19, 1.0, 48.62], [3.22, 5.36, 47.55], [0.39, 3.91, 46.66], [4.72, 5.36, 46.55], [1.75, 5.36, 46.46], [0.62, 1.01, 44.57], [3.19, 3.89, 44.45], [1.99, 5.35, 44.4], [4.68, 1.0, 43.43], [4.69, 5.36, 42.33], [1.84, 5.35, 42.42], [1.85, 0.99, 41.32], [4.55, 5.36, 40.35], [3.34, 1.01, 40.3], [0.39, 0.99, 40.18], [4.75, 5.37, 38.29], [1.81, 5.34, 38.17], [0.6, 0.99, 38.11], [3.3, 5.36, 37.15], [3.31, 1.0, 36.04], [0.45, 0.99, 36.14], [0.46, 5.35, 35.04], [3.16, 3.91, 34.07], [1.96, 5.37, 34.02], [4.53, 5.34, 33.9], [3.4, 1.0, 32.01], [0.45, 3.89, 31.9], [4.77, 5.36, 31.84], [1.94, 1.04, 30.87], [1.97, 5.35, 29.85], [4.68, 5.36, 29.87], [4.69, 0.99, 28.74], [1.87, 5.33, 28.0], [0.69, 0.99, 27.71], [3.24, 0.91, 27.58]], "largest_force_eV_per_A": 0.038}, "run_times": ["structure search with the learned potential PET-MAD and D3 (130 atoms): 653 s on 16 vCPUs (AMD EPYC).", "r²SCAN+rVV10 potentials and edges of a bulk crystal in our DFT code, 2 runs (10 to 20 atoms): 6 to 10 s each on 16 vCPUs (AMD EPYC, Intel Xeon).", "HSE06 band edges of a bulk crystal in our DFT code (20 atoms): 14 s on 60 vCPUs (Intel Xeon).", "HSE06 band edges of a bulk crystal in our DFT code (10 atoms): 10 s on 16 vCPUs (AMD EPYC).", "r²SCAN+rVV10 relaxation of a slab in our DFT code, 5 runs (50 to 130 atoms): 26 to 371 s each on 16 vCPUs (AMD EPYC).", "r²SCAN+rVV10 single point of a slab in our DFT code, 5 runs (50 to 130 atoms): 30 to 183 s each on 16 vCPUs (AMD EPYC, Intel Xeon)."]}